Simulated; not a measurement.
{"series": "Paramagnetic Au on a site of a group-IV crystal, at the charge -2, with S = 1/2", "what_changes": "the host or the site, and with them perhaps the atom that holds the spin", "about": "These values are gathered from the members' own records, and the series may have further members that aren't given here. A pair of members is compared in the methods that have both. The methods disagree on it if two put it in opposite orders, each by more than any stated margin, and it's otherwise too close to tell if one is within that margin. Signs are counted likewise. A percentage is null where the mean size is within the margin. Agreement between methods doesn't show that they're right.", "quantities": [{"quantity": "the isotropic hyperfine coupling of ¹⁹⁷Au, in MHz", "methods_and_checks": ["These are calculated by DFT in VASP, in HSE06, a dielectric-dependent PBE0, r²SCAN and PBEsol, all at HSE06's static structure, with no spin–orbit coupling. Even in the hybrids, a small isotropic part can be off by tens of per cent or more for that reason, as each record's tests on radicals show. Each cell has one k-point. For the same spin density a coupling goes as 1/S. Against measured couplings, HSE06's median error in size was 7% for nuclei other than transition-metal guests' own, which passed our check, and 39% for those, which missed it: d³ and d⁵ ions were too small, and the d⁷ and d⁸ ions of Co, Ni and Cu too large."], "members": [{"member": "Au_C(-2) in diamond", "HSE06": -48.4, "DD-PBE0": -39.2, "r²SCAN": -49.0, "PBEsol": -7.16}, {"member": "Au_Ge(-2) in germanium", "note": "its one k-point may be rough", "HSE06": -23.9, "DD-PBE0": -12.0, "r²SCAN": -21.2, "PBEsol": -0.42}, {"member": "Au_Si(-2) in 3C-SiC", "note": "its own record has a further note", "HSE06": -64.2, "DD-PBE0": -55.0, "r²SCAN": -59.0}, {"member": "Au_Si(-2) in 4H-SiC", "note": "on the hexagonal site of Si", "HSE06": -65.1, "DD-PBE0": -54.5, "r²SCAN": -56.5}]}, {"quantity": "the net spin in the space that is nearer to the guest than to any other atom, in electrons", "methods_and_checks": ["These are calculated by DFT in VASP, in HSE06, a dielectric-dependent PBE0, r²SCAN and PBEsol, all at HSE06's static structure, with no spin–orbit coupling. Even in the hybrids, a small isotropic part can be off by tens of per cent or more for that reason, as each record's tests on radicals show. Each cell has one k-point. For the same spin density a coupling goes as 1/S. Against measured couplings, HSE06's median error in size was 7% for nuclei other than transition-metal guests' own, which passed our check, and 39% for those, which missed it: d³ and d⁵ ions were too small, and the d⁷ and d⁸ ions of Co, Ni and Cu too large."], "members": [{"member": "Au_C(-2) in diamond", "HSE06": 0.261, "DD-PBE0": 0.257, "r²SCAN": 0.244, "PBEsol": 0.236}, {"member": "Au_Ge(-2) in germanium", "note": "its one k-point may be rough", "HSE06": 0.175, "DD-PBE0": 0.152, "r²SCAN": 0.164, "PBEsol": 0.105}, {"member": "Au_Si(-2) in 3C-SiC", "note": "its own record has a further note", "HSE06": 0.232, "DD-PBE0": 0.224, "r²SCAN": 0.216, "PBEsol": 0.191}, {"member": "Au_Si(-2) in 4H-SiC", "note": "on the hexagonal site of Si", "HSE06": 0.249, "DD-PBE0": 0.243, "r²SCAN": 0.239, "PBEsol": 0.224}], "agreement": {"margin": 0.02, "all methods": {"on_each_member's_sign": {"agree": 4, "disagree": 0}, "on_each_pair's_order": {"agree": 4, "disagree": 0, "too_close_to_tell": 2}}, "DD-PBE0 against HSE06": {"on_each_member's_sign": {"agree": 4, "disagree": 0}, "on_each_pair's_order": {"agree": 4, "disagree": 0, "too_close_to_tell": 2}, "mean_difference": -0.0103, "mean_absolute_difference_as_percent_of_the_mean_size": 4.5, "mean_absolute_difference_in_changes_between_members_as_percent_of_their_mean_size": 21.5}, "r²SCAN against HSE06": {"on_each_member's_sign": {"agree": 4, "disagree": 0}, "on_each_pair's_order": {"agree": 4, "disagree": 0, "too_close_to_tell": 2}, "mean_difference": -0.0135, "mean_absolute_difference_as_percent_of_the_mean_size": 5.9, "mean_absolute_difference_in_changes_between_members_as_percent_of_their_mean_size": 9.5}, "PBEsol against HSE06": {"on_each_member's_sign": {"agree": 4, "disagree": 0}, "on_each_pair's_order": {"agree": 4, "disagree": 0, "too_close_to_tell": 2}, "mean_difference": -0.0403, "mean_absolute_difference_as_percent_of_the_mean_size": 17.6, "mean_absolute_difference_in_changes_between_members_as_percent_of_their_mean_size": 54.9}}}]}